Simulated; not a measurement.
{"subject": "The ideal tensile strength of the Σ3 (111)[1-10] symmetric tilt boundary of RuAl (CsCl type)", "series": ["Tensile strength of grain boundaries in RuAl (CsCl type): symmetric tilt about [1-10]", "Tensile strength of grain boundaries in RuAl (CsCl type): symmetric tilt about [11-2]", "Tensile strength of grain boundaries in RuAl (CsCl type): twist on (111)", "Tensile strength of grain boundaries in RuAl (CsCl type): the misorientation of the (111) twin, on other planes through [1-10]", "Tensile strength of the Σ3 (111)[1-10] symmetric tilt boundary in CsCl type crystals"], "method": "Plane-wave PAW DFT in VASP 6.6.1 (our patched build, which its runs name), at 0 K, without vibrations or spin–orbit coupling. A periodic bicrystal is stretched along its boundaries' normal, with its width held at the bulk's and no shear strain, and its atoms are relaxed at each step. The strength is the highest normal stress on that path. r²SCAN, PBEsol and RPBE each have a path of their own, on their own lattice and with their own random shaking. The cell is too small for a crack or a dislocation to start locally, so this is an ideal strength, far above a real one. The cell has 28 sites, is 4.2 Å across at its narrowest, and has two equivalent boundaries about 12 Å apart. Their starting form was proposed by a search on potentials, relaxed by DFT in our DFT code, and scaled to VASP's lattice. Strains count from that clean cell's height. The steps are of 3% strain, until the stress has fallen by a fifth, or for three steps after its highest. A bicrystal goes on past such a fall while it has slid more than it has opened, and for up to six steps after its highest while its stress is rising again. Two more, of 1.5% and 0.75%, then start from the highest point so far, and from any earlier peak that it fell a fifth from. Each step's start is shaken by 0.02 Å, and relaxed without symmetry, by an optimiser of ours, to 0.008 eV/Å, or until its stress is 30% under the highest. So a stress that is marked as not fully relaxed shows only where we stopped, and might have fallen to nothing. No test for saddles follows, and the highest point usually lies slightly past an instability. The perfect crystal is stretched along the same direction, but unshaken and in its smallest cell, so no slip or longer wave can lower its strength. The datasets are Al and Ru_pv, the cutoff is 450 eV, and the Gaussian smearing is 0.15 eV. The bicrystal's mesh is 8×8×1. Stresses are corrected for the basis's own (Pulay) stress, which was found from the bulk's energies, and is +0.1 GPa in r²SCAN. The k-points that are listed for the lattice's runs are counted before the crystal's symmetry reduced them. The paths have no spin. r²SCAN's highest point is also solved from a start with parallel moments on its transition metals, though a rough first run in PBEsol can remove weak ones.", "known_errors": "In our tests, other shaking and a finer k-mesh changed 15 strengths of six boundaries by a median 2%, but one by over 10% (Cu with Bi), and moved Cu's stresses before the peak by up to 9% of its strength, and Al's by about 5%. Merely rerunning an Ir boundary that rearranges changed its strength by up to 12%. Doubling the cell's narrow side lowered the strength of Mo's Σ5 (310) by 11%, and made the Σ3 (111) of Mo and W give way sooner too, but didn't change that of NiAl's Σ5 (310). A second code, our DFT code, with the unstretched cell's height and shear relaxed, gave seven r²SCAN strengths from 5% lower to 0.5% higher. ", "lab_check": "Ideal strengths of grain boundaries have no lab check, as real ones fail from flaws at far lower stresses.", "doubts": ["Some of these results are doubtful; see the notes after them."], "the_perfect_crystal": {"strain_percent_and_stress_GPa": {"r²SCAN": [[0.0, -0.2], [3.0, 10.4], [6.0, 18.2], [9.0, 24.0], [12.0, 28.1], [15.0, 30.7], [18.0, 32.2], [21.0, 32.9], [24.0, 33.3], [27.0, 33.2], [30.0, 33.3], [30.75, 33.3], [31.5, 33.3], [33.0, 33.3], [36.0, 33.1], [39.0, 32.9]], "PBEsol": [[0.0, -0.1], [3.0, 10.4], [6.0, 18.1], [9.0, 23.7], [12.0, 27.6], [15.0, 30.1], [18.0, 31.5], [21.0, 32.4], [24.0, 32.5], [27.0, 32.7], [30.0, 32.8], [33.0, 32.9], [33.75, 32.9], [34.5, 32.9], [36.0, 32.8], [39.0, 32.7], [42.0, 32.4]], "RPBE": [[0.0, -0.1], [3.0, 9.1], [6.0, 15.9], [9.0, 20.8], [12.0, 24.1], [15.0, 26.2], [18.0, 27.3], [21.0, 27.9], [24.0, 27.9], [27.0, 28.1], [30.0, 28.2], [33.0, 28.2], [33.75, 28.2], [34.5, 28.2], [36.0, 28.1], [39.0, 28.0], [42.0, 27.8]]}, "strength_GPa": {"r²SCAN": 33.3, "PBEsol": 32.9, "RPBE": 28.2}, "r²SCAN_at_the_highest_stress": {"mean_sideways_stress_GPa": 22.9, "shear_stress_on_the_plane_GPa": 0.0}}, "the_boundary": {"strain_percent_and_stress_GPa": {"r²SCAN": [[0.0, 0.1], [3.0, 9.4], [6.0, 16.6], [9.0, 22.1], [12.0, 26.1], [15.0, 28.3], [16.5, 28.6], [17.25, 19.1, "not fully relaxed"], [18.0, 18.3, "not fully relaxed"]], "PBEsol": [[0.0, 0.7], [3.0, 9.9], [6.0, 16.9], [9.0, 22.2], [12.0, 26.1], [15.0, 28.7], [18.0, 29.5], [18.75, 29.6], [19.5, 19.6, "not fully relaxed"], [21.0, 18.8, "not fully relaxed"]], "RPBE": [[0.0, 0.4], [3.0, 8.5], [6.0, 14.6], [9.0, 19.2], [12.0, 22.6], [15.0, 24.9], [15.75, 25.0], [16.5, 24.7], [18.0, 16.8, "not fully relaxed"]]}, "strength_GPa": {"r²SCAN": 28.6, "PBEsol": 29.6, "RPBE": 25.0}, "r²SCAN_at_the_highest_stress": {"mean_sideways_stress_GPa": 14.0, "shear_stress_on_the_plane_GPa": 0.0}, "r²SCAN_structures": {"most_stretched_bond": {"atoms": "Al–Ru", "length_A": {"at_0_percent": 2.61, "at_the_highest_stress": 3.33}, "its_nearer_atom_from_a_boundary_A": 0.0}, "roomiest_hole": {"at_0_percent": {"radius_to_the_nearest_nucleus_A": 2.1, "that_atom's_first_distance_from_a_boundary_A": 2}, "at_the_highest_stress": {"radius_to_the_nearest_nucleus_A": 2.4, "that_atom's_first_distance_from_a_boundary_A": 0}, "at_18_percent_not_fully_relaxed": {"radius_to_the_nearest_nucleus_A": 3.0, "that_atom's_first_distance_from_a_boundary_A": 0}}, "largest_sideways_slip_between_neighbours_A": {"at_the_highest_stress": 0.0, "at_18_percent_not_fully_relaxed": 0.2}}}, "result": {"strength_GPa": {"r²SCAN": 28.6, "PBEsol": 29.6, "RPBE": 25.0}, "change_from_the_perfect_crystal_percent": {"r²SCAN": -14.1, "PBEsol": -10.0, "RPBE": -11.3}, "agreement": "The methods span 16% of the highest strength. In r²SCAN and RPBE it's weaker than the perfect crystal. In PBEsol it's within 10% of the perfect crystal, which is too close to tell."}, "structure": {"about": "The bicrystal at its highest stress, relaxed in r²SCAN, in Cartesian Å. Its boundaries began near 0.5 and 0.0 of its height.", "cell": [[4.219, 0.0, 0.0], [2.11, 3.654, 0.0], [0.0, 0.0, 29.09]], "atoms": ["Al 4.22 1.22 -0.24", "Ru 2.11 0.00 1.42", "Al 2.11 2.44 2.52", "Ru 4.22 1.22 3.09", "Al 2.11 0.00 4.47", "Ru 2.11 2.44 5.25", "Al 4.22 1.22 6.38", "Ru 2.11 0.00 7.28", "Al 2.11 2.44 8.28", "Ru 4.22 1.22 9.26", "Al 2.11 0.00 10.15", "Ru 2.11 2.44 11.32", "Al 4.22 1.22 12.04", "Ru 2.11 0.00 13.37", "Al 2.11 2.44 14.31", "Ru 2.11 0.00 15.95", "Al 4.22 1.22 17.05", "Ru 2.11 2.44 17.62", "Al 2.11 0.00 19.01", "Ru 4.22 1.22 19.79", "Al 2.11 2.44 20.91", "Ru 2.11 0.00 21.81", "Al 4.22 1.22 22.81", "Ru 2.11 2.44 23.80", "Al 2.11 0.00 24.68", "Ru 4.22 1.22 25.86", "Al 2.11 2.44 26.58", "Ru 2.11 0.00 27.92"]}, "notes_on_the_results": {"doubts": ["In r²SCAN, the perfect crystal has another spin state at its highest stress, 0.008 eV below the one that was relaxed, with moments of up to 0.4 μB. Its strength in that state may differ."]}, "run_times": ["r²SCAN stresses of the perfect crystal, for its lattice, in VASP (2 atoms): 148 s on 16 vCPUs (Intel Xeon).", "PBEsol stresses of the perfect crystal, for its lattice, in VASP (2 atoms): 57 s on 16 vCPUs (Intel Xeon).", "RPBE stresses of the perfect crystal, for its lattice, in VASP (2 atoms): 51 s on 16 vCPUs (Intel Xeon).", "r²SCAN relaxation in VASP, 9 runs (28 atoms): 438 to 3,342 s each on 32 vCPUs (AMD EPYC, Intel Xeon).", "r²SCAN single point from other starting moments in VASP (28 atoms): 667 s on 32 vCPUs (AMD EPYC).", "PBEsol relaxation in VASP, 10 runs (28 atoms): 279 to 1,480 s each on 32 vCPUs (AMD EPYC, Intel Xeon).", "RPBE relaxation in VASP, 9 runs (28 atoms): 290 to 1,253 s each on 32 vCPUs (AMD EPYC, Intel Xeon).", "r²SCAN relaxation in VASP, 16 runs (2 atoms): 70 to 130 s each on 16 vCPUs (AMD EPYC, Intel Xeon).", "r²SCAN single point from other starting moments in VASP (2 atoms): 333 s on 16 vCPUs (AMD EPYC).", "PBEsol relaxation in VASP, 17 runs (2 atoms): 21 to 50 s each on 16 vCPUs (AMD EPYC, Intel Xeon).", "RPBE relaxation in VASP, 17 runs (2 atoms): 27 to 80 s each on 16 vCPUs (AMD EPYC, Intel Xeon)."]}